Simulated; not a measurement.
{"formula": "CaNiAsN", "space_group": "P4/nmm", "property": "plasma frequency and Fermi velocity", "method": {"name": "r²SCAN", "program": "The DFT code and BoltzTraP2 26.3.1", "known_error": "In our tests on 28 metals, its plasma frequencies missed the measured ones by 13% in the median and were mostly too high, most of all in the magnets Fe and FeSn, at 1.7 and 2.6 times the measured."}, "notes": ["BoltzTraP2 interpolated the bands from 242 irreducible k-points. The sums over the Fermi surface are at 300 K, without spin–orbit coupling. The plasma frequency is Drude's, unscreened. All electrons are taken to have one mean free path λ, which isn't calculated. Correlations that make electrons heavier are left out.", "These are the figures of the magnetic order that is given, and can change much with that order."], "caution": "The crystal's structure or ground state is in some doubt; see the notes after the results.", "values": {"plasma_frequency_eV": 3.01, "rms_fermi_velocity_1e5_m_per_s": 4.42, "resistivity_times_mean_free_path_1e-16_ohm_m2": 25.9, "lowest_plasma_frequency_eV": 0.63, "highest_plasma_frequency_eV": 3.66, "resistivity_times_mean_free_path_along_best_axis_1e-16_ohm_m2": 17.6, "resistivity_times_mean_free_path_along_worst_axis_1e-16_ohm_m2": 411}, "structure": {"origin_choice": 2, "cell": {"a": 3.684, "c": 8.697}, "sites": [["Ca", "2c", 0.25, 0.25, 0.363], ["Ni", "2a", 0.75, 0.25, 0], ["As", "2c", 0.25, 0.25, 0.8392], ["N", "2c", 0.25, 0.25, 0.6317]], "relaxed_in": "r²SCAN", "starting_structure": "a guess, made by putting other elements into another crystal's structure, and relaxing or resizing it with learned potentials"}, "ground_state": {"method": "r²SCAN", "program": "dft", "energy_above_hull_meV_per_atom": 0, "magnetic_order": "antiferromagnetic", "kind_of_order_is_decided_in_this_method": false}, "notes_on_the_results": {"notes": ["The plasma frequency is 3.66 eV in the ab plane and 0.63 along c, with a root mean square of 3.01. On their own k-mesh, these sums have 0.26 states per eV and atom at the Fermi level.", "The resistivity times λ is 17.6 × 10⁻¹⁶ Ω m² in the ab plane and 411 along c, with a harmonic mean of 25.9.", "The remaining notes are on the crystal's structure and ground state.", "The magnetic order is undecided, since the lowest states are too close to rank with confidence. DFT often gives a metal weak moments that the real one lacks, so this one's may not be real.", "Without a U, r²SCAN may turn an insulating nitride with moments into a metal: in our tests HSE06 opened a gap of over 0.3 eV in 12 of 40 such metals."]}, "run_times": {"this_property": ["r²SCAN single point with band energies, 5 runs (16 atoms, 392 k-points, spin-polarised): from 24 s (bands at 45 k-points) to 88 s (bands at 320 k-points) on 16 vCPUs (AMD EPYC), summing to 4.6 min.", "BoltzTraP2, band interpolation and Boltzmann transport, 3 runs (16 atoms, 14 bands): from 4 s (45 irreducible k-points) to 5 s (242 irreducible k-points) on 4 vCPUs (Intel Xeon), summing to 14 s.", "Together these used 74 vCPU-minutes."]}}